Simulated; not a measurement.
{"film": "amorphous Ga–Zn oxide (Ga:Zn = 2:1)", "defect": "an oxygen vacancy", "series": "Oxygen vacancies in amorphous Ga–Zn oxide (Ga:Zn = 2:1), from site to site", "method": "Plane-wave PAW DFT in our DFT code, at the one k-point (¼, ¼, ¼) and at the film's own fixed lattice. r²SCAN found the structures, with the middle of a smooth cutoff at 330 eV in the searches and then at 540 eV. HSE06, DD-PBE0 and HISS are single points at those structures, at 510 eV. DD-PBE0 has 1/ε∞ = 0.313 of exact exchange, by the film's calculated ε∞, and HISS is a double range-separated hybrid. An even number of electrons was relaxed without spin, and then tested for a lower magnetic state in r²SCAN, but in the hybrids only at saddles with a narrow gap. \"HSE06, relaxed\" is no single point, but has each structure converged again in HSE06. At each charge DFT relaxed starting structures about the site, and for a full shell that stayed there a learned potential proposed more. The lowest form at the site was taken, which needn't be the lowest in the cell. Where hops were searched, it then settled, step by step, into any lower minimum that it reaches with its electrons kept, either over less than 0.2 eV or, if that minimum is no hop away, by a way no higher than its lowest hop. Values are for the settled form unless they say otherwise. A vacancy lies at that O site of the perfect film which is left over when all O are matched to those by the least movement, so it can move while trapped electrons stay on some of the same metals. An ionised one often settles at another site, and its main level then includes that move. Annealing, which wasn't done, would let an ionised one find lower sites and the glass close up further about it, and so raise its levels. A hop moves an O or H by over 1.5 Å to another site, or changes what an H is bonded to. It keeps any trapped electrons at every minimum and saddle on its way, and in r²SCAN has a barrier back of at least 0.15 eV. Its barrier is r²SCAN's highest saddle over the start, with no zero-point energy or correction for images. Where it has several, those within 0.1 eV of that one were tested too, and some lower ones, as where its prefactor is large. Its rate adds the waiting time over any of them that lengthens the wait by a quarter or more in some method. An untested one may still be the slowest. A rate is along that one way, and counts no time in any minimum but the start. A hop's end may fall further. A single hop may be undone, so these aren't the activation energies of diffusion. Climbing-image nudged elastic bands (NEBs) ran towards the likeliest neighbouring minima. A saddle was sought at each hump, and any that converged was relaxed down both sides, until saddles, or NEBs with no hump, joined the two ends, or a few rounds had run. The lowest hops found are given, with each sort of end in turn. Rates are from harmonic transition-state theory with quantum modes and no thermal expansion, times Skodje and Truhlar's tunnelling factor for a parabolic barrier. A prefactor is one saddle's rate divided by exp(−barrier/kT), so it includes the zero-point energy, which the barrier leaves out. Every method's rate has r²SCAN's prefactor, in which any other mode within 15 cm⁻¹ of zero counts as 15. The modes are the whole cell's, at the lower cutoff. Structures and charges are r²SCAN's. In, Ga and Zn count as bonded to O within 2.65, 2.35 and 2.5 Å, and to H within 2.45, 2.2 and 2.25. A bond to O is broken or made if it passes that by 0.15 Å on both sides. Coordinates are in Å from the O, the vacant site, the H or the middle of two H.", "film's_making": "The film is modelled by 8 cubic, periodic and stoichiometric cells of 168 atoms, with no surface and no hydrogen of their own. A learned potential cooled each from a melt, at 10 K/ps from 1,900 to 700 K, at no pressure. r²SCAN relaxed the cells to zero pressure, though a cube keeps a shear stress of about 1 GPa, and aged them: it put a vacancy (neutral, and +2) or a proton at each O, or a hydride beside each metal atom, relaxed, undid that and relaxed again, and kept any form that was over 0.04 eV lower with no O–O or metal–metal bond. A wider search can still find lower ones. A sputtered or ALD film isn't made so, and its structure may differ.", "known_errors": "At 34 sites r²SCAN's search was repeated with twice the effort and another seed. Of their 50 lowest barriers, 37 stayed within 0.05 eV. The rest moved by a median of 24%, and three several-fold, mostly as the defect began in another form. At the full cutoff and with opposite finite differences, 12 hops' r²SCAN prefactors moved by 0.08 of a decade (root mean square; 20%), but the harmonic approximation itself wasn't tested. Converged again in cells eight times as large, in r²SCAN at the lower cutoff, 61 barriers moved by 0.10 eV (root mean square; 12% of their mean), and most where the defect rearranges the film widely. Nine more had saddles whose filled level lay over r²SCAN's conduction edge or within 0.3 eV of it, and at least four of those ionised. Even with their electrons kept at the defect, the nine fell by 25% on average (17% in HSE06 at those structures), and two by over 75%. At the same structures, 31 r²SCAN barriers differed in VASP by 0.05 eV (root mean square; 6%). Against the RPA at the same structures, 36 barriers of defects with H were on average 12% lower in r²SCAN, and 7 to 8% in HSE06 and DD-PBE0, while HISS's scattered by 12%. For 24 of bare vacancies, the root mean square difference was 5% in HSE06 and DD-PBE0, 10% in r²SCAN and 14% in HISS. ", "lab_check": "We found no measured barrier or rate that is known to be this defect's, so these values are unchecked. Models of films' anneals and transistors' drift that were built on like calculations have missed their tests against measurements.", "cell": {"atoms": "Ga48 Zn24 O96", "side_Å": 12.9, "film's_density_g/cm³": 5.08}, "site": "cell 7, site 136 (Ga2Zn), an O that was chosen at random, apart from its cell's others", "charges": [{"charge": "+2", "start": {"vacant_O_site_in_the_perfect_film": {"its_metals_(and_how_many_O_each_has)": "Ga at 1.80 Å (4 O), Ga at 1.84 Å (4 O), Zn at 2.13 Å (5 O)", "Bader_charge_e": -1.31, "electron's_potential_energy_over_the_mean_at_O_eV": 0.36}}, "search": "12 relaxations at neighbouring places, 22 NEBs and 25 saddles, after pooling with another search in this cell", "hops": [{"hop": "the vacancy moves", "saddles_on_the_way": 2, "at_the_highest": "a rearrangement on the way", "film's_change": {"furthest_move": "O by 1.55 Å", "move_over_0.5_Å": "4 O and 1 Ga", "bonds_broken": "1 Ga–O and 2 Zn–O", "bonds_made": "2 Ga–O and 2 Zn–O"}, "saddle": {"its_unstable_mode_moves_most": "O", "moving_O's_metals": "Zn at 1.90 Å (4 O), Zn at 1.91 Å (4 O), Zn at 2.02 Å (5 O)", "atoms_within_3.5_Å_of_the_moving_O_xyz": "O 0.00 0.00 0.00; Zn -0.63 -0.66 -1.67; Zn 0.50 -1.55 0.99; Zn 0.50 1.33 1.44; O -2.51 -0.45 -0.97; O 1.77 -0.26 2.12; Ga -2.70 0.53 0.54; O 1.88 2.08 0.31; Ga 2.44 0.96 -1.10; O -1.78 1.55 1.77; O 3.12 -0.59 -0.32; O 1.06 -3.02 -0.24; O -1.17 0.74 -2.99; O 1.87 0.76 -2.82", "imaginary_wavenumber_cm⁻¹": 113}, "end": {"metals_about_the_emptied_site": "GaZn2"}, "end_over_the_start_eV": {"r²SCAN": 0.13, "HSE06": 0.12, "DD-PBE0": 0.13, "HISS": 0.18, "HSE06, relaxed": 0.13}, "barrier_eV": {"r²SCAN": 0.49, "HSE06": 0.52, "DD-PBE0": 0.54, "HISS": 0.61, "HSE06, relaxed": 0.53}, "barrier's_range_across_methods": {"eV": 0.12, "percent_of_their_mean": 23}, "zero-point_change_eV": -0.04, "rates": {"100 °C": {"prefactor_THz": 9.0, "log10_of_the_rate_per_second": {"r²SCAN": 6.3, "HSE06": 5.9, "DD-PBE0": 5.7, "HISS": 4.7, "HSE06, relaxed": 5.8}, "range_in_decades": 1.7}, "250 °C": {"prefactor_THz": 7.9, "log10_of_the_rate_per_second": {"r²SCAN": 8.2, "HSE06": 7.9, "DD-PBE0": 7.7, "HISS": 7.0, "HSE06, relaxed": 7.8}, "range_in_decades": 1.2}, "400 °C": {"prefactor_THz": 7.5, "log10_of_the_rate_per_second": {"r²SCAN": 9.2, "HSE06": 9.0, "DD-PBE0": 8.8, "HISS": 8.3, "HSE06, relaxed": 8.9}, "range_in_decades": 0.9}}}, {"hop": "the vacancy moves", "saddles_on_the_way": 1, "at_the_highest": "a rearrangement on the way", "film's_change": {"furthest_move": "O by 2.06 Å", "move_over_0.5_Å": "11 O, 3 Ga and 1 Zn", "bonds_broken": "3 Ga–O and 4 Zn–O", "bonds_made": "4 Ga–O and 2 Zn–O"}, "saddle": {"its_unstable_mode_moves_most": "Ga", "moving_O's_metals": "Ga at 1.95 Å (4 O), Ga at 1.99 Å (4 O), Zn at 2.14 Å (4 O)", "atoms_within_3.5_Å_of_the_moving_O_xyz": "O 0.00 0.00 0.00; Ga 1.75 -0.67 0.55; Ga -0.10 0.66 1.88; Zn -1.64 1.01 -0.93; Ga -0.64 -1.94 -1.38; O -1.21 -2.36 0.34; O 1.71 0.53 2.01; O -1.10 2.70 -0.30; O -0.86 -0.74 2.82; O 1.56 -2.35 1.43; O 3.25 0.03 -0.17; O 0.06 -1.05 -3.10; O -1.38 1.00 -2.92; Zn -2.52 -1.40 1.93", "imaginary_wavenumber_cm⁻¹": 81}, "end": {"metals_about_the_emptied_site": "GaZn2"}, "end_over_the_start_eV": {"r²SCAN": 0.02, "HSE06": 0.16, "DD-PBE0": 0.29, "HISS": 0.42}, "barrier_eV": {"r²SCAN": 0.8, "HSE06": 0.89, "DD-PBE0": 0.98, "HISS": 1.09, "HSE06, relaxed": 0.89}, "barrier's_range_across_methods": {"eV": 0.29, "percent_of_their_mean": 31}, "zero-point_change_eV": -0.08, "rates": {"100 °C": {"prefactor_THz": 29.0, "log10_of_the_rate_per_second": {"r²SCAN": 2.7, "HSE06": 1.5, "DD-PBE0": 0.2, "HISS": -1.2, "HSE06, relaxed": 1.4}, "range_in_decades": 3.9}, "250 °C": {"prefactor_THz": 20.0, "log10_of_the_rate_per_second": {"r²SCAN": 5.6, "HSE06": 4.8, "DD-PBE0": 3.9, "HISS": 2.8, "HSE06, relaxed": 4.7}, "range_in_decades": 2.8}, "400 °C": {"prefactor_THz": 17.0, "log10_of_the_rate_per_second": {"r²SCAN": 7.3, "HSE06": 6.6, "DD-PBE0": 5.9, "HISS": 5.1, "HSE06, relaxed": 6.6}, "range_in_decades": 2.2}}, "notes": ["At the end, relaxing in HSE06 led to another structure, with a move of 0.8 Å, so that has no value."]}, {"hop": "the vacancy moves", "saddles_on_the_way": 4, "at_the_highest": "a rearrangement on the way", "film's_change": {"furthest_move": "O by 1.91 Å", "move_over_0.5_Å": "7 O, 1 Zn and 3 Ga", "bonds_broken": "1 Ga–O and 3 Zn–O", "bonds_made": "4 Ga–O and 3 Zn–O"}, "saddle": {"its_unstable_mode_moves_most": "O", "moving_O's_metals": "Ga at 1.76 Å (4 O), Ga at 1.81 Å (4 O)", "atoms_within_3.5_Å_of_the_moving_O_xyz": "O 0.00 0.00 0.00; Ga -0.90 1.50 -0.26; Ga -0.66 -1.67 -0.23; O -1.26 -1.57 1.61; Ga -0.24 -0.50 2.78; O 0.11 2.83 0.44; O 0.64 -2.61 -1.13; Zn 0.91 0.95 -2.65; O -0.49 2.09 -2.04; O 0.98 0.95 2.88; O 2.21 -0.35 -2.36; O -2.71 1.73 -0.70; O -2.14 -2.32 -1.09; Ga 1.19 2.58 1.87", "imaginary_wavenumber_cm⁻¹": 73}, "end": {"metals_about_the_emptied_site": "Ga2Zn"}, "end_over_the_start_eV": {"r²SCAN": 0.73, "HSE06": 0.79, "DD-PBE0": 0.85, "HISS": 0.96, "HSE06, relaxed": 0.8}, "barrier_eV": {"r²SCAN": 1.26, "HSE06": 1.27, "DD-PBE0": 1.28, "HISS": 1.32, "HSE06, relaxed": 1.27}, "barrier's_range_across_methods": {"eV": 0.05, "percent_of_their_mean": 4}, "zero-point_change_eV": 0.0, "other_saddles_that_slow_it": [{"over_r²SCAN's_highest_eV": {"r²SCAN": -0.03, "HSE06": -0.05, "DD-PBE0": -0.08, "HISS": -0.09}, "imaginary_wavenumber_cm⁻¹": 94, "zero-point_change_eV": 0.0, "prefactor_THz": {"100 °C": 13.0, "250 °C": 15.0, "400 °C": 15.0}}], "rates": {"100 °C": {"prefactor_THz": 7.2, "log10_of_the_rate_per_second": {"r²SCAN": -4.3, "HSE06": -4.3, "DD-PBE0": -4.5, "HISS": -4.9, "HSE06, relaxed": -4.4}, "range_in_decades": 0.7}, "250 °C": {"prefactor_THz": 7.5, "log10_of_the_rate_per_second": {"r²SCAN": 0.6, "HSE06": 0.6, "DD-PBE0": 0.5, "HISS": 0.2, "HSE06, relaxed": 0.5}, "range_in_decades": 0.5}, "400 °C": {"prefactor_THz": 7.6, "log10_of_the_rate_per_second": {"r²SCAN": 3.3, "HSE06": 3.3, "DD-PBE0": 3.2, "HISS": 3.0, "HSE06, relaxed": 3.3}, "range_in_decades": 0.3}}, "notes": ["Its rates count the other saddle given too, while the barrier and the prefactor beside them are those of r²SCAN's highest alone. A height over it is from single points at both saddles, as the search left them, with spin tested only at a narrow gap. Relaxed HSE06 takes HSE06's."]}, {"hop": "the vacancy moves", "saddles_on_the_way": 3, "at_the_highest": "a rearrangement on the way", "film's_change": {"furthest_move": "O by 2.04 Å", "move_over_0.5_Å": "11 O, 3 Ga and 2 Zn", "bonds_broken": "5 Ga–O and 2 Zn–O", "bonds_made": "6 Ga–O and 5 Zn–O"}, "saddle": {"its_unstable_mode_moves_most": "Ga", "moving_O's_metals": "Ga at 1.89 Å (4 O), Zn at 1.96 Å (4 O), Ga at 2.16 Å (6 O)", "atoms_within_3.5_Å_of_the_moving_O_xyz": "O 0.00 0.00 0.00; Ga 1.09 -1.20 -0.96; Zn -1.18 1.24 -0.96; Ga -0.98 -1.61 1.04; Ga 0.82 0.93 2.04; O 0.65 -2.46 0.32; O -0.35 -0.34 2.63; O 2.68 -0.17 -1.08; O -2.56 -0.59 1.34; O -2.24 0.00 -2.06; O -1.98 2.37 0.42; O 2.59 0.64 1.82; O -0.37 2.57 -2.05; O -2.02 -2.68 -0.40", "imaginary_wavenumber_cm⁻¹": 109}, "end": {"metals_about_the_emptied_site": "Ga2Zn"}, "end_over_the_start_eV": {"r²SCAN": 0.05, "HSE06": 0.09, "DD-PBE0": 0.06, "HISS": 0.1, "HSE06, relaxed": 0.1}, "barrier_eV": {"r²SCAN": 1.36, "HSE06": 1.51, "DD-PBE0": 1.58, "HISS": 1.77, "HSE06, relaxed": 1.51}, "barrier's_range_across_methods": {"eV": 0.41, "percent_of_their_mean": 27}, "zero-point_change_eV": -0.1, "rates": {"100 °C": {"prefactor_THz": 140.0, "log10_of_the_rate_per_second": {"r²SCAN": -4.2, "HSE06": -6.2, "DD-PBE0": -7.2, "HISS": -9.8, "HSE06, relaxed": -6.3}, "range_in_decades": 5.6}, "250 °C": {"prefactor_THz": 91.0, "log10_of_the_rate_per_second": {"r²SCAN": 0.9, "HSE06": -0.5, "DD-PBE0": -1.3, "HISS": -3.1, "HSE06, relaxed": -0.6}, "range_in_decades": 4.0}, "400 °C": {"prefactor_THz": 74.0, "log10_of_the_rate_per_second": {"r²SCAN": 3.7, "HSE06": 2.6, "DD-PBE0": 2.0, "HISS": 0.6, "HSE06, relaxed": 2.5}, "range_in_decades": 3.1}}}]}, {"charge": "0", "start": {"vacant_O_site_in_the_perfect_film": {"its_metals_(and_how_many_O_each_has)": "Ga at 1.80 Å (4 O), Ga at 1.84 Å (4 O), Zn at 2.13 Å (5 O)", "Bader_charge_e": -1.31, "electron's_potential_energy_over_the_mean_at_O_eV": 0.36}, "trapped_electrons": "weren't traced to particular atoms"}, "search": "13 relaxations at neighbouring places, 12 NEBs and 12 saddles", "ionising": "It can give electrons to the conduction band. In r²SCAN the lowest such way found has its top 1.10 eV over the start. That is only an upper bound, and has no rate, since the band lies well over its true edge at this k-point. That way is lower than any hop that was found at this charge, so in r²SCAN it would probably ionise first.", "hops": [{"hop": "the vacancy moves", "saddles_on_the_way": 1, "film's_change": {"furthest_move": "O by 2.37 Å", "move_over_0.5_Å": "1 O", "bonds_broken": "1 Ga–O and 1 Zn–O", "bonds_made": "2 Ga–O"}, "saddle": {"its_unstable_mode_moves_most": "O", "moving_O's_metals": "Ga at 2.03 Å (4 O), Ga at 2.07 Å (4 O), Zn at 2.14 Å (5 O), Ga at 2.15 Å (4 O)", "atoms_within_3.5_Å_of_the_moving_O_xyz": "O 0.00 0.00 0.00; Ga 0.39 -0.61 -1.90; Ga 0.83 -1.85 0.44; Zn -1.66 -0.03 1.34; Ga 0.58 1.74 1.12; O -0.16 0.77 2.49; O 1.78 0.58 -1.92; O -2.65 -0.92 -0.13; O 2.58 -1.00 0.71; Ga 2.78 0.55 -0.40; O -1.20 -0.21 -2.86; O 2.36 1.89 0.84; Ga -2.68 -0.04 -1.73; O 0.35 -2.53 2.12", "imaginary_wavenumber_cm⁻¹": 304}, "end": {"trapped_electrons": {"of_the_highest_filled_level": "Ga with 3 O has 26% (and gains 0.77 e), Zn with 3 O has 20% (and gains 0.36 e)", "closest_of_those_metals": "Ga–Zn at 2.50 Å, against 3.37 in the perfect film"}, "metals_about_the_emptied_site": "GaZn2"}, "end_over_the_start_eV": {"r²SCAN": 0.3, "HSE06": 0.35, "DD-PBE0": 0.41, "HISS": 0.5, "HSE06, relaxed": 0.35}, "barrier_eV": {"r²SCAN": 1.84, "HSE06": 2.17, "DD-PBE0": 2.47, "HISS": 2.85, "HSE06, relaxed": 2.17}, "barrier's_range_across_methods": {"eV": 1.01, "percent_of_their_mean": 44}, "zero-point_change_eV": -0.12, "rates": {"100 °C": {"prefactor_THz": 1000.0, "log10_of_the_rate_per_second": {"DD-PBE0": -18.4, "HISS": -23.5, "HSE06, relaxed": -14.3}, "range_in_decades": 9.2}, "250 °C": {"prefactor_THz": 590.0, "log10_of_the_rate_per_second": {"DD-PBE0": -9.1, "HISS": -12.7, "HSE06, relaxed": -6.1}, "range_in_decades": 6.6}, "400 °C": {"prefactor_THz": 470.0, "log10_of_the_rate_per_second": {"DD-PBE0": -3.9, "HISS": -6.7, "HSE06, relaxed": -1.6}, "range_in_decades": 5.1}}, "notes": ["At the saddle, in r²SCAN and HSE06, the highest filled level lies over the conduction edge or within 0.3 eV of it, so in a larger cell the band may take its electrons."]}]}], "note_on_the_runs": "A run of rough relaxations has up to four, with the time of all and the steps of the longest.", "run_times": ["rough r²SCAN relaxations of a search, in our DFT code, 7 runs (167 atoms): 57 to 1,131 s each on 4 vCPUs (AMD EPYC, Intel Xeon).", "rough r²SCAN bands, with their saddles and descents, in our DFT code, 34 runs (167 atoms): 305 to 3,065 s each on 4 vCPUs (AMD EPYC, Intel Xeon).", "a rough r²SCAN saddle and its descents, in our DFT code, 2 runs (167 atoms): 278 to 438 s each on 4 vCPUs (AMD EPYC 9755).", "r²SCAN saddle search and single point, in our DFT code, 6 runs (167 atoms): 173 to 442 s each on 8 vCPUs (AMD EPYC, Intel Xeon).", "single points in HSE06, DD-PBE0, HISS, with the search for lower states, in our DFT code, 10 runs (167 atoms): 36 to 132 s each on one H100.", "HSE06 saddle search and single point, in our DFT code, 5 runs (167 atoms): 25 to 37 s each on one H100.", "r²SCAN relaxation and single point, in our DFT code, 5 runs (167 atoms): 168 to 243 s each on 8 vCPUs (AMD EPYC, AMD EPYC 9755).", "HSE06 relaxation and single point, in our DFT code, 5 runs (167 atoms): 20 to 29 s each on one H100.", "the whole cell's rough r²SCAN force constants, by finite differences, in our DFT code, 8 runs (167 atoms): 151 to 259 s each on one H100.", "single points in r²SCAN, HSE06, DD-PBE0, HISS, with the search for lower states, in our DFT code, 2 runs (167 atoms): 42 to 44 s each on one H100."]}